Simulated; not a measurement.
{"reaction": "MoO2(acac)2 + CH3CH(CH3)OH → MoO2(CH3CH(CH3)O)(acac) + Hacac", "what": "Protolysis in the gas: the CH3CH(CH3)O of CH3CH(CH3)OH takes the place of acac on Mo, and that leaves with its H.", "abbreviations": {"Hacac": "acetylacetone (enol), C5H8O2", "acac": "acetylacetonate, C5H7O2", "CH3CH(CH3)O": "isopropoxide"}, "about": "One reaction of two uncharged molecules in the gas. The first is a precursor for atomic layer or chemical vapour deposition, a fragment of one or the product of its earlier exchanges, and the other a co-reactant, etchant, by-product or radical that it may meet. Such reactions run where doses overlap, and are only analogues of those on a surface. The reaction was listed by rule, so the same pair may react faster in another way, and its molecules may never have been made. Each is taken as a monomer, though some, such as BH3 and many of Al's, dimerise. Formulas show which atoms are joined, and no multiple bonds.", "method": {"program": "PySCF 2.15.1, in Gaussian basis sets with density fitting. Elements beyond Kr have scalar-relativistic core potentials, and lighter ones no relativity.", "search": "The learned potential OrbMol-v2 searched each molecule's shapes, conformers and spins. It sought the path from random guesses with the bonds half made, and by drawing the free molecules together, and followed each saddle down on both sides. Isomers of one complex are taken to interconvert freely.", "structures": "The lowest few forms of each molecule and the lowest path's saddles were relaxed in ωB97X-D3(BJ), in def2-TZVP with def2-SVP on C and H. So were that path's intermediates, and the reactants' complex and the deepest one where the potential binds them by over 34 kJ/mol, in one whole spin. That functional also gave the harmonic vibrations (by finite differences), the dipoles, the Mayer bond orders and the Hirshfeld charges, whose free atoms are spherical, spin-restricted Hartree–Fock ones.", "energies": "Single points on those structures in def2-TZVPD, with no counterpoise correction. ωB97M-V is the main method, and each molecule has the spin that is lowest in it. Open shells are unrestricted, and so is a singlet saddle, pair's complex or molecule with a partly filled d shell, where ωB97X-D3(BJ) finds that lower. Those states were tested for stability only in that functional, from which the others start. The d⁰ molecules of Cr, Ru and Os were tested too, unless a doubt says otherwise, but are taken as open shells only where all four functionals prefer that by 8 kJ/mol or more, since exact exchange favours it. Other singlet molecules are restricted and untested. r²SCAN has no exact exchange, and usually puts barriers too low. Spin–orbit coupling is left out, but for the levels of free O, OH and halogen atoms, which are from separate first-order PBE0 runs in our DFT code.", "thermal_terms": "Ideal gases at 1 bar, of rigid rotors with unscaled harmonic vibrations, each in one conformer. The entropy of modes under about 100 cm⁻¹ is damped by Grimme's formula. All the methods share these terms.", "rates": "Transition-state theory from the free reactants over each saddle, with Eckart's tunnelling. That is in series with their meeting, as hard spheres 5 Å across, and with the products' parting, by detailed balance with such a meeting (or for a single product, with its falling apart at kT/h). They're forward rates, in the limit of high pressure, with any complex in a steady state. An error of 10 kJ/mol changes one eightfold at 300 °C. The shared entropies' error can be tenfold too, and isn't in the spread."}, "known_errors": ["Against measurements on small molecules, ωB97M-V missed three of our five marks. Its reaction enthalpies are off by 7 kJ/mol on average (8%) in 27 cases with no transition metal, which passed, and by 20 (24%) in 14 with one, which missed. Its 16 rates of abstraction are off threefold on average, which passed. Its 12 other rates are off twentyfold, and their changes between like cases by 106%, which missed. The worst are its only two of transition metals: Ti(NMe2)4 with NH3 is ten million times too slow, for no known reason, and Fe(CO)4 with H2, which changes spin, 20,000 times too fast. Its 20 activation energies are off by 7 kJ/mol (42%), which missed. In that order CCSD(T), which lacks that Ti case, is off by 6%, 16%, elevenfold, eightfold and 21%. Four more cases have no calculated rate. Nearly all the rates are of silanes and germanes, and none is of Mo, W, Ru, Rh or Ir, nor of an exchange between centres, a silylation, an addition to an oxo or a transfer of O.", "In 47 random cases with a rate, most of them small, a separate search from other random starts gave one over ten times higher in 1 (2%), by 300,000 times, and over ten times lower in 2.", "DFT refines only the potential's lowest saddle for a stage, unless that fails. "], "molecules": {"MoO2(acac)2": {"spin": "singlet", "reacting_bonds": ["Mo–O 2.00 Å, order 0.58; summed over that group's 2 donor atoms, 0.95"], "charges_e": ["Mo +0.93"], "dipole_D": 7.13, "symmetry_number": 2}, "CH3CH(CH3)OH": {"spin": "singlet", "reacting_bonds": ["H–O 0.96 Å, order 0.98"], "dipole_D": 1.7, "symmetry_number": 1}, "MoO2(CH3CH(CH3)O)(acac)": {"spin": "singlet", "reacting_bonds": ["Mo–O 1.87 Å, order 0.99"], "charges_e": ["Mo +0.95"], "dipole_D": 6.57, "symmetry_number": 1}, "Hacac": {"spin": "singlet", "reacting_bonds": ["H–O 1.01 Å, order 0.86"], "dipole_D": 3.23, "symmetry_number": 1}}, "reaction_enthalpy_at_298_K_kJ_mol": {"ωB97M-V": 24.1, "PW6B95-D3(BJ)": 20.4, "PBE0-D3(BJ)": 12.7, "r²SCAN-D4": 15.9, "range": "11.4 kJ/mol, 62% of their mean size", "signs": "agree"}, "of_which_zero_point_kJ_mol": 0.7, "reaction_entropy_at_298_K_J_mol_K": 16.8, "ωB97M-V_reaction_free_energy_at_1_bar_kJ_mol": {"100 °C": 18.1, "200 °C": 17.0, "300 °C": 16.0, "400 °C": 15.1}, "paths": [{"whole_spin": "singlet", "tries": 208, "path": "The lowest found. A lower one may exist.", "stages": [{"saddle_between": "the reactants' complex and the products' complex, by descents on the potential, whose saddle is like this one", "imaginary_mode_cm-1": "724i", "enthalpy_over_the_free_reactants_at_298_K_kJ_mol": {"ωB97M-V": -18.4, "PW6B95-D3(BJ)": -13.7, "PBE0-D3(BJ)": -23.7, "r²SCAN-D4": -27.6, "range": "13.9 kJ/mol, 67% of their mean size", "signs": "agree"}, "of_which_zero_point_kJ_mol": -5.9, "entropy_at_298_K_J_mol_K": -190.3, "parting": ["Mo–O 2.16 Å, order 0.47", "H–O 1.19 Å, order 0.50"], "forming": ["Mo–O 2.01 Å, order 0.60", "H–O 1.22 Å, order 0.53"], "charge_on_the_first_reactants_atoms_e": -0.07, "structure_Å": "Mo 0.00 0.00 0.00; C 1.56 -1.61 -3.89; H 0.69 -1.38 -4.53; H 2.02 -2.56 -4.21; H 2.29 -0.79 -4.02; C 1.13 -1.64 -2.45; O 0.46 -0.65 -2.05; C 1.47 -2.75 -1.63; H 2.03 -3.57 -2.07; C 1.01 -2.87 -0.33; C 1.26 -4.12 0.47; H 1.83 -3.86 1.38; H 0.30 -4.54 0.79; H 1.82 -4.88 -0.11; O 0.34 -1.97 0.31; C 4.15 4.04 0.52; H 4.54 4.37 -0.45; H 3.52 4.86 0.91; H 4.98 3.85 1.21; C 3.28 2.83 0.30; O 2.30 3.02 -0.49; C 3.62 1.62 0.95; H 4.44 1.66 1.66; C 3.03 0.37 0.71; C 3.46 -0.83 1.51; H 3.70 -1.65 0.81; H 2.60 -1.15 2.11; H 4.31 -0.63 2.17; O 2.14 0.17 -0.18; O -1.64 -0.03 -0.32; O 0.10 0.38 1.63; C -1.09 3.55 0.22; H -0.21 4.13 0.53; H -1.93 4.24 0.07; H -1.36 2.86 1.04; C -0.80 2.77 -1.06; H -1.69 2.18 -1.33; C -0.40 3.66 -2.23; H -0.18 3.04 -3.11; H 0.49 4.25 -1.98; H -1.22 4.34 -2.48; O 0.25 1.82 -0.81; H 1.32 2.31 -0.64"}], "lowest_complexes_found": [{"what": "the reactants' complex", "enthalpy_over_the_free_reactants_at_298_K_kJ_mol": {"ωB97M-V": -40.3, "PW6B95-D3(BJ)": -37.5, "PBE0-D3(BJ)": -39.9, "r²SCAN-D4": -40.1, "range": "2.8 kJ/mol, 7% of their mean size", "signs": "agree"}, "entropy_at_298_K_J_mol_K": -175.7, "parting": ["Mo–O 2.00 Å, order 0.58; summed over that group's 2 donor atoms, 0.87", "H–O 0.97 Å, order 0.95"], "forming": ["Mo–O 4.23 Å, order 0.00", "H–O 1.91 Å, order 0.02"], "charge_on_the_first_reactants_atoms_e": 0.07}]}], "rates": {"°C": [100, 200, 300, 400], "log10_rate_constant_cm3_per_molecule_and_s": {"ωB97M-V": [-13.9, -14.4, -14.7, -14.8], "PW6B95-D3(BJ)": [-14.6, -14.9, -15.1, -15.2], "PBE0-D3(BJ)": [-13.2, -13.8, -14.2, -14.4], "r²SCAN-D4": [-12.6, -13.4, -13.8, -14.1], "range": [2.0, 1.5, 1.3, 1.1]}, "ωB97M-V_log10_chance_per_collision": [-4.4, -4.9, -5.2, -5.5], "ωB97M-V_limited_at_300_°C_by": "a saddle", "ωB97M-V_tunnelling_factor_at_the_highest_saddle": [1.0, 1.0, 1.0, 1.0]}, "doubts": ["Some of these results are doubtful; see the notes after them."], "notes_on_the_results": {"doubts": ["Its highest saddle lies below the free reactants in electronic energy, where transition-state theory overstates the rate. No barrier was sought on the way into the complex before it."]}, "run_times": ["search over shapes, conformers and spins, with the learned potential OrbMol-v2, 2 runs (28 to 31 atoms): 132 to 189 s each on 16 vCPUs (AMD EPYC).", "ωB97X-D3(BJ) relaxations and vibrations, and single points in four functionals, in PySCF (31 atoms): 3,719 s on 32 vCPUs (AMD EPYC).", "search over shapes, conformers and spins, with the learned potential OrbMol-v2, 2 runs (12 to 15 atoms): 19 to 67 s each on 4 vCPUs (AMD EPYC).", "ωB97X-D3(BJ) relaxations and vibrations, and single points in four functionals, in PySCF (12 atoms): 201 s on 4 vCPUs (AMD EPYC).", "ωB97X-D3(BJ) relaxations and vibrations, and single points in four functionals, in PySCF (28 atoms): 4,824 s on 16 vCPUs (AMD EPYC).", "ωB97X-D3(BJ) relaxations and vibrations, and single points in four functionals, in PySCF (15 atoms): 399 s on 8 vCPUs (AMD EPYC).", "search for a reaction's path, with the learned potential OrbMol-v2 (43 atoms): 3,441 s on 16 vCPUs (AMD EPYC).", "ωB97X-D3(BJ) saddle search and vibrations, and single points in four functionals, in PySCF (43 atoms): 16,313 s on 32 vCPUs (AMD EPYC).", "ωB97X-D3(BJ) relaxation of a complex, its vibrations, and single points in four functionals, in PySCF (43 atoms): 14,414 s on 32 vCPUs (Intel Xeon).", "search for a reaction's path, with the learned potential OrbMol-v2 (43 atoms): 2,272 s on 32 vCPUs (AMD EPYC)."]}